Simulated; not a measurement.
{"film": "amorphous InGaZnO₄ (cooled at 3 K/ps)", "defect": "an oxygen vacancy", "series": "Oxygen vacancies in amorphous InGaZnO₄ (cooled at 3 K/ps), from site to site", "method": "Plane-wave PAW DFT in our DFT code, at the one k-point (¼, ¼, ¼) and at the film's own fixed lattice. r²SCAN found the structures, with the middle of a smooth cutoff at 330 eV in the searches and then at 540 eV. HSE06, DD-PBE0 and HISS are single points at those structures, at 510 eV. DD-PBE0 has 1/ε∞ = 0.275 of exact exchange, by the film's calculated ε∞, and HISS is a double range-separated hybrid. An even number of electrons was relaxed without spin, and then tested for a lower magnetic state in r²SCAN, but in the hybrids only at saddles with a narrow gap. \"HSE06, relaxed\" is no single point, but has each structure converged again in HSE06. At each charge DFT relaxed starting structures about the site, and for a full shell that stayed there a learned potential proposed more. The lowest form at the site was taken, which needn't be the lowest in the cell. Where hops were searched, it then settled, step by step, into any lower minimum that it reaches with its electrons kept, either over less than 0.2 eV or, if that minimum is no hop away, by a way no higher than its lowest hop. Values are for the settled form unless they say otherwise. A vacancy lies at that O site of the perfect film which is left over when all O are matched to those by the least movement, so it can move while trapped electrons stay on some of the same metals. An ionised one often settles at another site, and its main level then includes that move. Annealing, which wasn't done, would let an ionised one find lower sites and the glass close up further about it, and so raise its levels. A hop moves an O or H by over 1.5 Å to another site, or changes what an H is bonded to. It keeps any trapped electrons at every minimum and saddle on its way, and in r²SCAN has a barrier back of at least 0.15 eV. Its barrier is r²SCAN's highest saddle over the start, with no zero-point energy or correction for images. Where it has several, those within 0.1 eV of that one were tested too, and some lower ones, as where its prefactor is large. Its rate adds the waiting time over any of them that lengthens the wait by a quarter or more in some method. An untested one may still be the slowest. A rate is along that one way, and counts no time in any minimum but the start. A hop's end may fall further. A single hop may be undone, so these aren't the activation energies of diffusion. Climbing-image nudged elastic bands (NEBs) ran towards the likeliest neighbouring minima. A saddle was sought at each hump, and any that converged was relaxed down both sides, until saddles, or NEBs with no hump, joined the two ends, or a few rounds had run. The lowest hops found are given, with each sort of end in turn. Rates are from harmonic transition-state theory with quantum modes and no thermal expansion, times Skodje and Truhlar's tunnelling factor for a parabolic barrier. A prefactor is one saddle's rate divided by exp(−barrier/kT), so it includes the zero-point energy, which the barrier leaves out. Every method's rate has r²SCAN's prefactor, in which any other mode within 15 cm⁻¹ of zero counts as 15. The modes are the whole cell's, at the lower cutoff. Structures and charges are r²SCAN's. In, Ga and Zn count as bonded to O within 2.65, 2.35 and 2.5 Å, and to H within 2.45, 2.2 and 2.25. A bond to O is broken or made if it passes that by 0.15 Å on both sides. Coordinates are in Å from the O, the vacant site, the H or the middle of two H.", "film's_making": "The film is modelled by 8 cubic, periodic and stoichiometric cells of 168 atoms, with no surface and no hydrogen of their own. A learned potential cooled each from a melt, at 3 K/ps from 1,900 to 700 K, at no pressure. r²SCAN relaxed the cells to zero pressure, though a cube keeps a shear stress of about 1 GPa, and aged them: it put a vacancy (neutral, and +2) or a proton at each O, or a hydride beside each metal atom, relaxed, undid that and relaxed again, and kept any form that was over 0.04 eV lower with no O–O or metal–metal bond. A wider search can still find lower ones. A sputtered or ALD film isn't made so, and its structure may differ.", "known_errors": "At 34 sites r²SCAN's search was repeated with twice the effort and another seed. Of their 50 lowest barriers, 37 stayed within 0.05 eV. The rest moved by a median of 24%, and three several-fold, mostly as the defect began in another form. At the full cutoff and with opposite finite differences, 12 hops' r²SCAN prefactors moved by 0.08 of a decade (root mean square; 20%), but the harmonic approximation itself wasn't tested. Converged again in cells eight times as large, in r²SCAN at the lower cutoff, 61 barriers moved by 0.10 eV (root mean square; 12% of their mean), and most where the defect rearranges the film widely. Nine more had saddles whose filled level lay over r²SCAN's conduction edge or within 0.3 eV of it, and at least four of those ionised. Even with their electrons kept at the defect, the nine fell by 25% on average (17% in HSE06 at those structures), and two by over 75%. At the same structures, 31 r²SCAN barriers differed in VASP by 0.05 eV (root mean square; 6%). Against the RPA at the same structures, 36 barriers of defects with H were on average 12% lower in r²SCAN, and 7 to 8% in HSE06 and DD-PBE0, while HISS's scattered by 12%. For 24 of bare vacancies, the root mean square difference was 5% in HSE06 and DD-PBE0, 10% in r²SCAN and 14% in HISS. ", "lab_check": "We found no measured barrier or rate that is known to be this defect's, so these values are unchecked. Models of films' anneals and transistors' drift that were built on like calculations have missed their tests against measurements.", "cell": {"atoms": "In24 Ga24 Zn24 O96", "side_Å": 12.76, "film's_density_g/cm³": 5.88}, "site": "cell 4, site 98 (InGaZn), an O that was chosen at random, apart from its cell's others", "charges": [{"charge": "+2", "start": {"vacant_O_site_in_the_perfect_film,_which_isn't_the_chosen_one": {"its_metals_(and_how_many_O_each_has)": "In at 2.05 Å (6 O), In at 2.06 Å (6 O), In at 2.34 Å (6 O)", "Bader_charge_e": -1.28, "electron's_potential_energy_over_the_mean_at_O_eV": 0.77}}, "search": "20 relaxations at neighbouring places, 35 NEBs and 41 saddles", "hops": [{"hop": "the vacancy moves", "saddles_on_the_way": 1, "film's_change": {"furthest_move": "O by 1.70 Å", "move_over_0.5_Å": "3 O, 2 In and 1 Zn", "bonds_broken": "1 In–O and 2 Zn–O", "bonds_made": "2 In–O"}, "saddle": {"its_unstable_mode_moves_most": "O", "moving_O's_metals": "In at 1.99 Å (5 O), In at 2.01 Å (5 O)", "atoms_within_3.5_Å_of_the_moving_O_xyz": "O 0.00 0.00 0.00; In 1.19 0.70 -1.43; In -1.18 -1.61 0.20; Ga -0.17 2.50 1.13; O 1.15 2.53 -0.15; O -0.93 -1.21 2.35; O -1.95 1.88 0.93; In 1.09 -0.55 2.68; O 0.28 1.49 2.65; O -3.01 -0.83 -0.23; O 1.88 -2.49 -0.37; O 1.51 -1.27 -2.65; In -1.75 0.64 2.85; O -0.90 -2.86 -1.67; O 3.18 0.48 -1.24", "imaginary_wavenumber_cm⁻¹": 93}, "end": {"metals_about_the_emptied_site": "In3"}, "end_over_the_start_eV": {"r²SCAN": -0.94, "HSE06": -0.87, "DD-PBE0": -0.85, "HISS": -0.78, "HSE06, relaxed": -0.87}, "barrier_eV": {"r²SCAN": 0.24, "HSE06": 0.25, "DD-PBE0": 0.26, "HISS": 0.28, "HSE06, relaxed": 0.26}, "barrier's_range_across_methods": {"eV": 0.04, "percent_of_their_mean": 15}, "repeats": [{"method": "Exact exchange with RPA correlation in our DFT code, on r²SCAN's orbitals, with a screening cutoff of 200 eV and at the same k-point and structures. The program warns of so coarse a mesh, but in one InGaZnO₄ cell a 2×2×2 one moved a level and two barriers by under 0.01 eV (about 1% of a barrier).", "barrier_eV": 0.26}], "zero-point_change_eV": -0.01, "rates": {"100 °C": {"prefactor_THz": 3.5, "log10_of_the_rate_per_second": {"r²SCAN": 9.3, "HSE06": 9.2, "DD-PBE0": 9.1, "HISS": 8.8, "HSE06, relaxed": 9.0}, "range_in_decades": 0.5}, "250 °C": {"prefactor_THz": 3.5, "log10_of_the_rate_per_second": {"r²SCAN": 10.3, "HSE06": 10.1, "DD-PBE0": 10.0, "HISS": 9.9, "HSE06, relaxed": 10.0}, "range_in_decades": 0.4}, "400 °C": {"prefactor_THz": 3.5, "log10_of_the_rate_per_second": {"r²SCAN": 10.8, "HSE06": 10.7, "DD-PBE0": 10.6, "HISS": 10.5, "HSE06, relaxed": 10.6}, "range_in_decades": 0.3}}}, {"hop": "the vacancy moves", "saddles_on_the_way": 1, "film's_change": {"furthest_move": "O by 1.64 Å", "move_over_0.5_Å": "6 O and 1 In", "bonds_broken": "3 In–O, 1 Ga–O and 1 Zn–O", "bonds_made": "3 In–O and 1 Zn–O"}, "saddle": {"its_unstable_mode_moves_most": "O", "moving_O's_metals": "Ga at 1.84 Å (4 O), In at 2.07 Å (5 O)", "atoms_within_3.5_Å_of_the_moving_O_xyz": "O 0.00 0.00 0.00; Ga 1.15 1.12 0.92; In -1.04 0.99 -1.50; O 2.55 1.14 -0.25; O 1.92 -2.08 -0.01; In 2.39 -0.67 -1.42; O 1.53 0.08 2.45; O 0.29 2.57 -1.33; In 0.05 -2.91 0.11; O -1.79 -2.32 -0.37; In -0.38 -0.79 2.93; O -2.79 1.30 -0.41; Ga -2.73 0.82 1.33; O -2.30 -0.80 2.06; O 0.70 2.68 1.78; O 0.33 -2.59 2.25; O -2.37 -0.39 -2.48"}, "end": {"metals_about_the_emptied_site": "In2Ga2"}, "end_over_the_start_eV": {"r²SCAN": 0.39, "HSE06": 0.37, "DD-PBE0": 0.37, "HISS": 0.4, "HSE06, relaxed": 0.37}, "barrier_eV": {"r²SCAN": 0.57, "HSE06": 0.55, "DD-PBE0": 0.55, "HISS": 0.51, "HSE06, relaxed": 0.54}, "barrier's_range_across_methods": {"eV": 0.06, "percent_of_their_mean": 12}, "notes": ["It has no rates, as the start or the saddle has another imaginary mode, or the saddle none."]}, {"hop": "the vacancy moves", "saddles_on_the_way": 3, "at_the_highest": "a rearrangement on the way", "film's_change": {"furthest_move": "O by 2.97 Å", "move_over_0.5_Å": "4 O, 1 Ga and 1 In", "bonds_broken": "2 In–O, 2 Ga–O and 3 Zn–O", "bonds_made": "2 In–O and 2 Ga–O"}, "saddle": {"its_unstable_mode_moves_most": "O", "moving_O's_metals": "In at 2.04 Å (5 O), In at 2.08 Å (6 O), In at 2.36 Å (6 O)", "atoms_within_3.5_Å_of_the_moving_O_xyz": "O 0.00 0.00 0.00; In -1.28 1.44 -0.67; In 2.02 -0.13 -0.48; In -0.23 -2.14 0.98; O 1.80 -1.76 0.92; Ga 0.85 2.03 1.64; O -2.17 -1.84 0.54; O 0.04 2.98 -0.02; O 2.35 1.78 0.64; O 0.97 0.66 2.85; O -2.72 0.15 -1.62; O 1.98 1.34 -2.18; Ga -2.70 -1.64 -1.17; O -0.98 1.72 -2.81; O -2.92 1.86 0.53", "imaginary_wavenumber_cm⁻¹": 94}, "end": {"metals_about_the_emptied_site": "In2GaZn"}, "end_over_the_start_eV": {"r²SCAN": 0.17, "HSE06": 0.17, "DD-PBE0": 0.19, "HISS": 0.2, "HSE06, relaxed": 0.17}, "barrier_eV": {"r²SCAN": 0.84, "HSE06": 0.85, "DD-PBE0": 0.86, "HISS": 0.9, "HSE06, relaxed": 0.85}, "barrier's_range_across_methods": {"eV": 0.05, "percent_of_their_mean": 6}, "zero-point_change_eV": 0.0, "other_saddles_that_slow_it": [{"over_r²SCAN's_highest_eV": {"r²SCAN": -0.02, "HSE06": -0.01, "DD-PBE0": 0.0, "HISS": 0.0}, "imaginary_wavenumber_cm⁻¹": 90, "zero-point_change_eV": 0.01, "prefactor_THz": {"100 °C": 3.0, "250 °C": 3.3, "400 °C": 3.3}}], "rates": {"100 °C": {"prefactor_THz": 8.0, "log10_of_the_rate_per_second": {"r²SCAN": 1.1, "HSE06": 1.0, "DD-PBE0": 0.8, "HISS": 0.3, "HSE06, relaxed": 0.9}, "range_in_decades": 0.8}, "250 °C": {"prefactor_THz": 8.2, "log10_of_the_rate_per_second": {"r²SCAN": 4.4, "HSE06": 4.3, "DD-PBE0": 4.1, "HISS": 3.8, "HSE06, relaxed": 4.2}, "range_in_decades": 0.6}, "400 °C": {"prefactor_THz": 8.3, "log10_of_the_rate_per_second": {"r²SCAN": 6.2, "HSE06": 6.1, "DD-PBE0": 6.0, "HISS": 5.7, "HSE06, relaxed": 6.0}, "range_in_decades": 0.5}}, "notes": ["Its rates count the other saddle given too, while the barrier and the prefactor beside them are those of r²SCAN's highest alone. A height over it is from single points at both saddles, as the search left them, with spin tested only at a narrow gap. Relaxed HSE06 takes HSE06's."]}]}, {"charge": "0", "start": {"vacant_O_site_in_the_perfect_film": {"its_metals_(and_how_many_O_each_has)": "Ga at 1.81 Å (4 O), Zn at 1.89 Å (4 O), In at 2.03 Å (6 O)", "Bader_charge_e": -1.29, "electron's_potential_energy_over_the_mean_at_O_eV": -0.04}, "trapped_electrons": {"of_the_highest_filled_level": "In with 4 O has 15% (and gains 0.60 e), Ga with 3 O has 14% (and gains 0.53 e)", "closest_of_those_metals": "In–Ga at 2.61 Å, against 3.26 in the perfect film"}}, "search": "15 relaxations at neighbouring places, 14 NEBs and 16 saddles", "ionising": "It can give electrons to the conduction band. In r²SCAN the lowest such way found has its top 0.72 eV over the start. That is only an upper bound, and has no rate, since the band lies well over its true edge at this k-point. That way is lower than any hop that was found at this charge, so in r²SCAN it would probably ionise first.", "hops": [{"hop": "the vacancy moves", "saddles_on_the_way": 1, "film's_change": {"furthest_move": "O by 2.72 Å", "move_over_0.5_Å": "2 O and 1 Ga", "bonds_broken": "1 In–O, 1 Ga–O and 2 Zn–O", "bonds_made": "1 In–O and 1 Zn–O"}, "saddle": {"its_unstable_mode_moves_most": "O", "moving_O's_metals": "Ga at 1.81 Å (3 O), Zn at 1.96 Å (4 O), In at 2.48 Å (6 O)", "atoms_within_3.5_Å_of_the_moving_O_xyz": "O 0.00 0.00 0.00; Ga 0.12 -1.26 -1.30; Zn -1.11 -0.90 1.34; In 1.36 1.92 -0.77; In 2.23 -1.40 0.39; Ga -0.31 2.05 1.72; O -0.45 2.66 -0.04; O 2.47 0.26 -1.20; O -0.30 0.33 2.77; O -1.50 -2.09 -1.21; O 1.66 1.79 1.51; Zn -1.72 2.15 -1.42; O -3.01 -0.80 1.01; O 0.51 -1.03 -3.08; Ga -2.99 -1.08 -0.83; O -2.95 0.66 -1.44", "imaginary_wavenumber_cm⁻¹": 170}, "end": {"trapped_electrons": {"of_the_highest_filled_level": "Ga with 3 O has 20% (and gains 0.76 e), Zn with 4 O has 11% (and gains 0.21 e)", "closest_of_those_metals": "Ga–Zn at 2.68 Å, against 3.33 in the perfect film"}, "metals_about_the_emptied_site": "InGa2Zn"}, "end_over_the_start_eV": {"r²SCAN": 0.59, "HSE06": 0.63, "DD-PBE0": 0.65, "HISS": 0.68, "HSE06, relaxed": 0.63}, "barrier_eV": {"r²SCAN": 1.89, "HSE06": 2.17, "DD-PBE0": 2.3, "HISS": 2.6, "HSE06, relaxed": 2.16}, "barrier's_range_across_methods": {"eV": 0.71, "percent_of_their_mean": 32}, "zero-point_change_eV": -0.06, "rates": {"100 °C": {"prefactor_THz": 170.0, "log10_of_the_rate_per_second": {"DD-PBE0": -16.8}}, "250 °C": {"prefactor_THz": 140.0, "log10_of_the_rate_per_second": {"DD-PBE0": -8.0}}, "400 °C": {"prefactor_THz": 130.0, "log10_of_the_rate_per_second": {"DD-PBE0": -3.1}}}, "notes": ["At the saddle, in r²SCAN, HSE06, HISS and relaxed HSE06, the highest filled level lies over the conduction edge or within 0.3 eV of it, so in a larger cell the band may take its electrons."]}], "notes": ["Its first way out only rearranged the O about it, while its electrons stayed on the same two metals. The search went on past such minima, and counted them as its own site."]}], "note_on_the_runs": "A run of rough relaxations has up to four, with the time of all and the steps of the longest.", "run_times": ["rough r²SCAN relaxations of a search, in our DFT code, 11 runs (167 atoms): 124 to 442 s each on 8 vCPUs (AMD EPYC).", "rough r²SCAN bands, with their saddles and descents, in our DFT code, 45 runs (167 atoms): 129 to 1,871 s each on 8 vCPUs (AMD EPYC, Intel Xeon).", "r²SCAN saddle search and single point, in our DFT code, 5 runs (167 atoms): 240 to 308 s each on 8 vCPUs (AMD EPYC).", "single points in HSE06, DD-PBE0, HISS, with the search for lower states, in our DFT code, 6 runs (167 atoms): 36 to 49 s each on one H200.", "HSE06 saddle search and single point, in our DFT code, 3 runs (167 atoms): 28 to 37 s each on one H200.", "r²SCAN relaxation and single point, in our DFT code, 4 runs (167 atoms): 179 to 287 s each on 8 vCPUs (AMD EPYC).", "HSE06 relaxation and single point, in our DFT code, 3 runs (167 atoms): 20 to 24 s each on one H200.", "the whole cell's rough r²SCAN force constants, by finite differences, in our DFT code, 5 runs (167 atoms): 161 to 182 s each on one H200.", "single point with r²SCAN, then the RPA, in our DFT code, 3 runs (167 atoms): 84 to 92 s each on one H200.", "rough r²SCAN bands, with their saddles and descents, in our DFT code, 4 runs (167 atoms): 24 to 30 s each on one H100.", "single points in HSE06, DD-PBE0, HISS, with the search for lower states, in our DFT code, 2 runs (167 atoms): 62 to 181 s each on one H100.", "HSE06 saddle search and single point, in our DFT code (167 atoms): 44 s on one H100.", "HSE06 relaxation and single point, in our DFT code (167 atoms): 34 s on one H100.", "the whole cell's rough r²SCAN force constants, by finite differences, in our DFT code (167 atoms): 182 s on one H100.", "the whole cell's rough r²SCAN force constants, by finite differences, in our DFT code (167 atoms): 7,782 s on 16 vCPUs (Intel Xeon).", "single points in r²SCAN, HSE06, DD-PBE0, HISS, with the search for lower states, in our DFT code, 2 runs (167 atoms): 44 to 50 s each on one H100."]}